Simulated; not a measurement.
{"material": "P4₁2₁2 SiO₂(101) on P-3m1 Bi₄GeTe₇(0001)", "family": "junctions of semiconductors and insulators", "design": {"substrate": "Bi4GeTe7", "film": "SiO2 P4_12_12", "fit": 1}, "method": "Our DFT code. r²SCAN+rVV10 with PAW at 480 eV and a dipole correction, on two stoichiometric slabs that meet at one interface, in vacuum. A metal's slab is about 12 Å thick, and another's about 18 to 22 Å, or less in the densest crystals. The learned potential PET-MAD, with D3, thins the strained film, relaxes each slab's far face, and searches the placings of a few stored endings. It moves a magnetic metal, and some other magnets, only as a whole, and those thin as a usual metal does. For up to three pairs of endings, DFT then relaxes up to 6 Å on each side of the interface, with the rest of the film rigid, and the same atoms of each slab alone. The values are those of the pair with the highest work of separation less the cost of its two cuts, which is the potential's less what the bare slabs gain in DFT. Band edges are the unstrained bulk crystals' in HSE06, plus spin–orbit shifts from r²SCAN in VASP where an element is as heavy as Cu (in a magnet, only with Se, Br, Te or I). They are lined up by the atoms' potentials in each slab's middle, and followed to the interface along any field there. Where a metal's carriers enter r²SCAN's own bands, they are read just behind the relaxed atoms. The crystals were relaxed once beforehand in VASP's r²SCAN+rVV10, and PET-MAD ranked their faces.", "check_against_measurements": {"summary": "The valence offsets were compared with published measurements on 103 pairs, whatever face was measured, and the conduction offsets on 40, many of them derived from measured gaps. They were 0.91 and 0.93 eV off (root mean square). Half of the valence offsets were within 0.38 eV, but 19 missed by over 1 eV, and the worst by 3.9 eV. Sorted afterwards, those with a face that is said to be made neutral by a partly filled plane, or with a warning of a field, did no better than predicting no change, and those with a gap of over 6 eV were about 1.2 eV off. The work and the dipole are unchecked. About a fifth of the library was added after this comparison: most of its magnets, ordered alloys and semimetals, every crystal of over 24 atoms, and those with Pr, Nd or a noble gas.", "properties": {"valence offset": {"bar": "missed, with a mean error in a change of 0.92 eV, against a bar of 0.35 and 1.76 for predicting no change", "least_change_taken_as_resolved": "0.95 eV"}, "conduction offset": {"bar": "missed, with a mean error in a change of 0.70 eV, against a bar of 0.35 and 1.42 for predicting no change", "least_change_taken_as_resolved": "0.95 eV"}}}, "no_result": "The band edges of bulk Bi₄GeTe₇ couldn't be calculated, so no DFT was run on the interface. The electrons did not reach self-consistency.", "run_times": ["r²SCAN+rVV10 potentials and edges of a bulk crystal in our DFT code, 2 runs (12 atoms): 4 to 7 s each on 16 vCPUs (AMD EPYC).", "HSE06 band edges of a bulk crystal in our DFT code, 2 runs (12 atoms): 8 to 29 s each on 16 vCPUs (AMD EPYC).", "a step, with no result: 416 s on 16 vCPUs (AMD EPYC).", "structure search with the learned potential PET-MAD and D3 (276 atoms): 866 s on 16 vCPUs (AMD EPYC)."]}